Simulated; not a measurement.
{"formula": "GdCrPoO6", "space_group": "P-31c", "property": "altermagnetism and spin splitting", "method": {"name": "r²SCAN", "program": "dft", "known_error": "Its classing of a given order agreed with a second analysis for all 137 antiferromagnets in our tests, so it is as sure as the calculated order and structure."}, "notes": ["These values belong to the calculated collinear order, which may well not be the real one, and another order would have others.", "The values leave out spin–orbit coupling.", "The remaining notes are on the crystal's structure and ground state.", "Nearly all the compounds of Po from which the hull is built are copies of like elements' compounds, so a missing competing phase is likelier than usual.", "r²SCAN can choose the wrong magnetic order, or give one to a crystal that really has none."], "caution": "The crystal's structure or ground state is in some doubt; see the notes after the results.", "values": {"is_altermagnet": false, "largest_spin_moment_within_a_sphere_μB": 6.87, "best_other_order_less_best_altermagnet_meV_per_magnetic_atom": -35}, "structure": {"cell": {"a": 5.271, "c": 9.866}, "sites": [["Gd", "2b", 0, 0, 0], ["Cr", "2c", "1/3", "2/3", 0.25], ["Po", "2d", "2/3", "1/3", 0.25], ["O", "12i", -0.0188, 0.3496, 0.639]], "relaxed_in": "r²SCAN", "starting_structure": "a guess, made by putting other elements into another crystal's structure, with its cell estimated from like compounds, by learned potentials and a fit to DFT's volumes"}, "ground_state": {"method": "r²SCAN", "program": "dft", "energy_above_hull_meV_per_atom": 140, "magnetic_order": "antiferromagnetic"}, "notes_on_the_results": {"notes": ["In the calculated order, Cr spins are opposed in 2/3 of the Cr–Cr pairs at 5.27 Å and in 1/3 at 5.80 Å. In the calculated order, Gd spins are opposed in all of the Gd–Gd pairs at 4.93 Å and in 2/3 at 5.27 Å. The real crystal's pattern can be another.", "It isn't an altermagnet, since a translation takes one spin's atoms to the other's, which makes the two spins' bands the same at every k-point. Of the orders that were searched, the best altermagnet lies 35 meV per Gd or Cr atom higher. That compares the best order of each sort on the structure and k-points of the search's rougher runs, and so leaves out what each gains by relaxing.", "The remaining notes are on the crystal's structure and ground state.", "A non-collinear magnetic order, of which none was calculated, is likely to be lower.", "The ground state's band edges weren't searched for again with spin–orbit coupling, so its gap with that may be too wide.", "Without a U, the gap in r²SCAN of a compound with moments on an open d shell can be several times too narrow."]}}